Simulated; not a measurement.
{"formula": "Ra3Sc2UO9", "space_group": "P-3m1", "property": "Bader charges", "method": {"name": "r²SCAN, with Bader's analysis of the density", "program": "our DFT code", "known_error": "In our tests on over 100 crystals, our DFT code's and VASP's mean charges of an element differed by 0.01 e in the median, and by about 0.3 e at most, in perchlorates, where our DFT code's match a calculation with all the electrons."}, "notes": ["Sites are numbered by element in the order of the structure's list, and are given only where an element's atoms differ by 0.05 e or more.", "A Bader charge is not an oxidation state: in a salt it's usually smaller, and in an alloy it also counts how the atoms share the space.", "Our own script averages the atoms' charges, and gives any maximum of the density on a bond between two like atoms of a non-metal or metalloid to those atoms.", "The values leave out spin–orbit coupling.", "The remaining notes are on the crystal's structure and ground state.", "Nearly all the compounds of Ra from which the hull is built are copies of like elements' compounds, so a missing competing phase is likelier than usual.", "Where empty 5f levels set the gap, that in r²SCAN can be far narrower than a hybrid functional's, and we haven't tested it against measurement.", "With spin–orbit coupling a gap in r²SCAN is usually too narrow, so it needn't be nearer the real one than the gap without."], "structure": {"cell": {"a": 6.012, "c": 7.411}, "sites": [["Ra", "1a", 0, 0, 0], ["Ra", "2d", "1/3", "2/3", 0.3207], ["Sc", "2d", "1/3", "2/3", 0.8511], ["U", "1b", 0, 0, 0.5], ["O", "3e", 0.5, 0, 0], ["O", "6i", 0.1639, 0.8361, 0.6629]], "relaxed_in": "r²SCAN", "starting_structure": "a guess, made by putting other elements into another crystal's structure, with its cell estimated from like compounds, by learned potentials and a fit to DFT's volumes"}, "values": {"mean_charges_e": {"Ra": 1.61, "Sc": 2.08, "U": 2.9, "O": -1.32}, "charges_of_unlike_sites_e": {"O1": -1.41, "O2": -1.28}, "mean_basin_volumes_Å3": {"Ra": 25.2, "Sc": 8.6, "U": 13.7, "O": 13.9}}, "ground_state": {"method": "r²SCAN", "program": "our DFT code", "energy_above_hull_meV_per_atom": 0, "magnetic_order": "none"}, "run_times": {"this_property": ["Our DFT code, r²SCAN single point with Bader charges (15 atoms, 144 k-points): 44 s on 4 vCPUs (Intel Xeon)."]}}